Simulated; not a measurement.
{"film": "amorphous In–Ga oxide (In:Ga = 1:1)", "defect": "an added H₂ molecule", "series": "H₂ molecules in amorphous In–Ga oxide (In:Ga = 1:1), from site to site", "method": "Plane-wave PAW DFT in our DFT code, at the one k-point (¼, ¼, ¼) and at the film's own fixed lattice. r²SCAN found the structures, with the middle of a smooth cutoff at 330 eV in the searches and then at 540 eV. HSE06, DD-PBE0 and HISS are single points at those structures, at 510 eV. DD-PBE0 has 1/ε∞ = 0.275 of exact exchange, by the film's calculated ε∞, and HISS is a double range-separated hybrid. An even number of electrons was relaxed without spin, and then tested for a lower magnetic state in r²SCAN, but in the hybrids only at saddles with a narrow gap. \"HSE06, relaxed\" is no single point, but has each structure converged again in HSE06. At each charge DFT relaxed starting structures about the site, and for a full shell that stayed there a learned potential proposed more. The lowest form at the site was taken, which needn't be the lowest in the cell. Where hops were searched, it then settled, step by step, into any lower minimum that it reaches with its electrons kept, either over less than 0.2 eV or, if that minimum is no hop away, by a way no higher than its lowest hop. Values are for the settled form unless they say otherwise. Only intact H₂ was searched, and a split pair may lie lower. Its turning is treated as a harmonic vibration, which is crude in a wide void. A hop moves an O or H by over 1.5 Å to another site, or changes what an H is bonded to. It keeps any trapped electrons at every minimum and saddle on its way, and in r²SCAN has a barrier back of at least 0.15 eV. Its barrier is r²SCAN's highest saddle over the start, with no zero-point energy or correction for images. Where it has several, those within 0.1 eV of that one were tested too, and some lower ones, as where its prefactor is large. Its rate adds the waiting time over any of them that lengthens the wait by a quarter or more in some method. An untested one may still be the slowest. A rate is along that one way, and counts no time in any minimum but the start. A hop's end may fall further. A single hop may be undone, so these aren't the activation energies of diffusion. Climbing-image nudged elastic bands (NEBs) ran towards the likeliest neighbouring minima. A saddle was sought at each hump, and any that converged was relaxed down both sides, until saddles, or NEBs with no hump, joined the two ends, or a few rounds had run. The lowest hops found are given, with each sort of end in turn. Rates are from harmonic transition-state theory with quantum modes and no thermal expansion, times Skodje and Truhlar's tunnelling factor for a parabolic barrier. A prefactor is one saddle's rate divided by exp(−barrier/kT), so it includes the zero-point energy, which the barrier leaves out. Every method's rate has r²SCAN's prefactor, in which any other mode within 15 cm⁻¹ of zero counts as 15. The modes are the whole cell's, at the lower cutoff. Structures and charges are r²SCAN's. In, Ga and Zn count as bonded to O within 2.65, 2.35 and 2.5 Å, and to H within 2.45, 2.2 and 2.25. A bond to O is broken or made if it passes that by 0.15 Å on both sides. Coordinates are in Å from the O, the vacant site, the H or the middle of two H.", "film's_making": "The film is modelled by 8 cubic, periodic and stoichiometric cells of 180 atoms, with no surface and no hydrogen of their own. A learned potential cooled each from a melt, at 10 K/ps from 1,900 to 700 K, at no pressure. r²SCAN relaxed the cells to zero pressure, though a cube keeps a shear stress of about 1 GPa, and aged them: it put a vacancy (neutral, and +2) or a proton at each O, or a hydride beside each metal atom, relaxed, undid that and relaxed again, and kept any form that was over 0.04 eV lower with no O–O or metal–metal bond. A wider search can still find lower ones. A sputtered or ALD film isn't made so, and its structure may differ.", "known_errors": "At 34 sites r²SCAN's search was repeated with twice the effort and another seed. Of their 50 lowest barriers, 37 stayed within 0.05 eV. The rest moved by a median of 24%, and three several-fold, mostly as the defect began in another form. At the full cutoff and with opposite finite differences, 12 hops' r²SCAN prefactors moved by 0.08 of a decade (root mean square; 20%), but the harmonic approximation itself wasn't tested. Converged again in cells eight times as large, in r²SCAN at the lower cutoff, 61 barriers moved by 0.10 eV (root mean square; 12% of their mean), and most where the defect rearranges the film widely. Nine more had saddles whose filled level lay over r²SCAN's conduction edge or within 0.3 eV of it, and at least four of those ionised. Even with their electrons kept at the defect, the nine fell by 25% on average (17% in HSE06 at those structures), and two by over 75%. At the same structures, 31 r²SCAN barriers differed in VASP by 0.05 eV (root mean square; 6%). Against the RPA at the same structures, 36 barriers of defects with H were on average 12% lower in r²SCAN, and 7 to 8% in HSE06 and DD-PBE0, while HISS's scattered by 12%. For 24 of bare vacancies, the root mean square difference was 5% in HSE06 and DD-PBE0, 10% in r²SCAN and 14% in HISS.", "lab_check": "We found no measured barrier or rate that is known to be this defect's, so these values are unchecked. Models of films' anneals and transistors' drift that were built on like calculations have missed their tests against measurements.", "cell": {"atoms": "In36 Ga36 O108", "side_Å": 13.16, "film's_density_g/cm³": 6.02}, "site": "cell 8, site 135, an O that was chosen beside its cell's widest void", "charges": [{"charge": "0", "start": {"hydrogen_is": "H₂", "hydrogen": [{"nearest_O_Å": 2.139, "other_H_Å": 0.743, "Bader_charge_e": 0.04}, {"nearest_O_Å": 2.282, "other_H_Å": 0.743, "Bader_charge_e": -0.06}]}, "search": "33 relaxations at neighbouring places, 31 NEBs and 34 saddles", "hops": [{"hop": "from H₂ to one H on metal and a hydroxyl", "saddles_on_the_way": 1, "at_the_highest": "a rearrangement on the way", "H_moves_Å": [1.29, 1.59], "film's_change": {"furthest_move": "O by 0.67 Å", "move_over_0.5_Å": "2 O", "bonds_made": "1 In–O"}, "saddle": {"its_unstable_mode_moves_most": "H", "hydrogen": [{"nearest_O_Å": 0.975, "next_O_Å": 2.75, "between_those_O_Å": 3.61, "nearest_O's_metals": "Ga at 1.96 Å (4 O), In at 2.14 Å (5 O), Ga at 2.18 Å (5 O)", "other_H_Å": 1.835, "Bader_charge_e": 0.6}, {"nearest_O_Å": 2.326, "its_metals": "In at 1.83 Å (5 O)", "other_H_Å": 1.835, "Bader_charge_e": -0.49}], "atoms_within_3.5_Å_of_the_moving_H_xyz": "H 0.00 0.00 0.00; In 1.51 0.76 -0.70; H -0.71 0.07 1.69; O -0.87 -0.84 1.99; Ga 0.82 -1.70 1.51; O -2.12 0.43 -1.12; O 2.25 -0.97 0.58; O 0.57 0.06 -2.50; In -0.99 -1.29 -2.02; O 0.25 2.63 -0.84; Ga -1.56 2.17 -1.00; O -1.49 -2.47 -0.30; O 2.08 1.75 1.17; In -2.71 -1.35 1.03; O 0.80 -2.78 -1.76", "imaginary_wavenumber_cm⁻¹": 118}, "end": {"hydrogen_is": "one H on metal and a hydroxyl", "hydrogen": [{"nearest_O_Å": 0.971, "next_O_Å": 2.52, "between_those_O_Å": 3.44, "nearest_O's_metals": "Ga at 2.08 Å (5 O), In at 2.09 Å (5 O), Ga at 2.09 Å (4 O)", "other_H_Å": 2.373, "Bader_charge_e": 0.59}, {"nearest_O_Å": 2.37, "its_metals": "Ga at 1.66 Å (4 O), In at 2.22 Å (5 O), In at 2.34 Å (6 O)", "other_H_Å": 2.373, "Bader_charge_e": -0.49}]}, "end_over_the_start_eV": {"r²SCAN": 0.54, "HSE06": 0.5, "DD-PBE0": 0.51, "HISS": 0.65, "HSE06, relaxed": 0.5}, "barrier_eV": {"r²SCAN": 0.76, "HSE06": 0.74, "DD-PBE0": 0.75, "HISS": 0.91, "HSE06, relaxed": 0.73}, "barrier's_range_across_methods": {"eV": 0.18, "percent_of_their_mean": 23}, "zero-point_change_eV": 0.03, "rates": {"100 °C": {"prefactor_THz": 4.5, "log10_of_the_rate_per_second": {"r²SCAN": 2.4, "HSE06": 2.7, "DD-PBE0": 2.5, "HISS": 0.4, "HSE06, relaxed": 2.8}, "range_in_decades": 2.4, "H's_rate_over_D's": 0.8}, "250 °C": {"prefactor_THz": 5.5, "log10_of_the_rate_per_second": {"r²SCAN": 5.4, "HSE06": 5.6, "DD-PBE0": 5.5, "HISS": 4.0, "HSE06, relaxed": 5.7}, "range_in_decades": 1.7, "H's_rate_over_D's": 1.0}, "400 °C": {"prefactor_THz": 5.8, "log10_of_the_rate_per_second": {"r²SCAN": 7.1, "HSE06": 7.2, "DD-PBE0": 7.1, "HISS": 6.0, "HSE06, relaxed": 7.3}, "range_in_decades": 1.3, "H's_rate_over_D's": 1.1}}}, {"hop": "from H₂ to one H on metal and a hydroxyl", "saddles_on_the_way": 1, "H_moves_Å": [1.5, 0.78], "film's_change": {"furthest_move": "In by 0.62 Å", "move_over_0.5_Å": "2 In", "bonds_broken": "2 In–O", "bonds_made": "1 In–O and 1 Ga–O"}, "saddle": {"its_unstable_mode_moves_most": "H", "hydrogen": [{"nearest_O_Å": 1.187, "next_O_Å": 2.5, "between_those_O_Å": 2.77, "nearest_O's_metals": "In at 2.08 Å (6 O), In at 2.14 Å (5 O), In at 2.33 Å (5 O)", "other_H_Å": 1.065, "Bader_charge_e": 0.42}, {"nearest_O_Å": 2.207, "its_metals": "In at 2.10 Å (5 O)", "other_H_Å": 1.065, "Bader_charge_e": -0.43}], "atoms_within_3.5_Å_of_the_moving_H_xyz": "H 0.00 0.00 0.00; H -0.79 -0.42 -0.58; O 1.05 0.51 0.20; In 0.80 -0.34 -1.95; In 0.23 2.48 -0.01; O -1.13 1.75 1.38; O 1.24 -2.06 -0.80; O -0.36 1.56 -1.98; In 2.09 -0.74 1.50; O -1.46 -2.25 1.05; Ga 0.15 -2.90 0.47; Ga -2.17 1.01 -2.05; O 0.90 -2.35 2.04; Ga -0.79 1.11 3.09; O 0.87 0.25 3.32", "imaginary_wavenumber_cm⁻¹": 1080}, "end": {"hydrogen_is": "one H on metal and a hydroxyl", "hydrogen": [{"nearest_O_Å": 0.974, "next_O_Å": 2.11, "between_those_O_Å": 2.68, "nearest_O's_metals": "In at 2.15 Å (6 O), In at 2.19 Å (5 O), In at 2.42 Å (5 O)", "other_H_Å": 2.27, "Bader_charge_e": 0.58}, {"nearest_O_Å": 2.346, "its_metals": "In at 1.79 Å (5 O)", "other_H_Å": 2.27, "Bader_charge_e": -0.43}]}, "end_over_the_start_eV": {"r²SCAN": 0.52, "HSE06": 0.53, "DD-PBE0": 0.55, "HISS": 0.71, "HSE06, relaxed": 0.51}, "barrier_eV": {"r²SCAN": 0.92, "HSE06": 0.97, "DD-PBE0": 1.0, "HISS": 1.19, "HSE06, relaxed": 0.95}, "barrier's_range_across_methods": {"eV": 0.27, "percent_of_their_mean": 27}, "zero-point_change_eV": -0.07, "rates": {"100 °C": {"prefactor_THz": 530.0, "log10_of_the_rate_per_second": {"r²SCAN": 2.3, "HSE06": 1.6, "DD-PBE0": 1.2, "HISS": -1.4, "HSE06, relaxed": 1.9}, "range_in_decades": 3.6, "H's_rate_over_D's": 3.9}, "250 °C": {"prefactor_THz": 170.0, "log10_of_the_rate_per_second": {"r²SCAN": 5.3, "HSE06": 4.9, "DD-PBE0": 4.6, "HISS": 2.8, "HSE06, relaxed": 5.1}, "range_in_decades": 2.6, "H's_rate_over_D's": 2.8}, "400 °C": {"prefactor_THz": 95.0, "log10_of_the_rate_per_second": {"r²SCAN": 7.1, "HSE06": 6.7, "DD-PBE0": 6.5, "HISS": 5.1, "HSE06, relaxed": 6.9}, "range_in_decades": 2.0, "H's_rate_over_D's": 2.4}}}, {"hop": "H₂ moves to another place", "saddles_on_the_way": 1, "H_moves_Å": [3.81, 4.06], "film's_change": {"furthest_move": "O by 1.37 Å", "move_over_0.5_Å": "3 O", "bonds_made": "1 In–O and 1 Ga–O"}, "saddle": {"its_unstable_mode_moves_most": "H", "hydrogen": [{"nearest_O_Å": 2.025, "its_metals": "Ga at 2.17 Å (4 O)", "other_H_Å": 0.742, "Bader_charge_e": -0.02}, {"nearest_O_Å": 2.132, "other_H_Å": 0.742, "Bader_charge_e": -0.01}], "atoms_within_3.5_Å_of_the_moving_H_xyz": "H 0.00 0.00 0.00; H -0.19 0.52 -0.49; O -0.04 -1.81 0.91; Ga 1.43 1.45 0.75; O 0.19 0.94 1.99; Ga -1.70 -1.56 0.14; O -1.56 -0.74 -1.56; O 1.59 1.54 -1.07; O -2.58 -0.18 1.04; In -1.78 1.78 1.64; Ga 1.99 0.24 -2.26; In 0.24 -1.00 2.86; O 1.46 -1.50 -2.24; Ga -0.36 -1.65 -2.62; O -1.85 2.46 -0.55; O 3.15 0.83 1.17; In 0.94 -3.34 -0.15; In -2.45 1.00 -2.27", "imaginary_wavenumber_cm⁻¹": 195}, "end": {"hydrogen_is": "H₂", "hydrogen": [{"nearest_O_Å": 2.003, "other_H_Å": 0.743, "Bader_charge_e": 0.02}, {"nearest_O_Å": 2.157, "other_H_Å": 0.743, "Bader_charge_e": -0.04}]}, "end_over_the_start_eV": {"r²SCAN": 0.76, "HSE06": 0.87, "DD-PBE0": 0.91, "HISS": 1.14, "HSE06, relaxed": 0.86}, "barrier_eV": {"r²SCAN": 1.08, "HSE06": 1.11, "DD-PBE0": 1.13, "HISS": 1.25, "HSE06, relaxed": 1.1}, "barrier's_range_across_methods": {"eV": 0.17, "percent_of_their_mean": 15}, "zero-point_change_eV": 0.01, "rates": {"100 °C": {"prefactor_THz": 7.3, "log10_of_the_rate_per_second": {"r²SCAN": -1.8, "HSE06": -2.1, "DD-PBE0": -2.4, "HISS": -4.0, "HSE06, relaxed": -2.0}, "range_in_decades": 2.2, "H's_rate_over_D's": 1.0}, "250 °C": {"prefactor_THz": 8.5, "log10_of_the_rate_per_second": {"r²SCAN": 2.5, "HSE06": 2.2, "DD-PBE0": 2.1, "HISS": 0.9, "HSE06, relaxed": 2.4}, "range_in_decades": 1.6, "H's_rate_over_D's": 1.1}, "400 °C": {"prefactor_THz": 9.1, "log10_of_the_rate_per_second": {"r²SCAN": 4.9, "HSE06": 4.7, "DD-PBE0": 4.5, "HISS": 3.6, "HSE06, relaxed": 4.7}, "range_in_decades": 1.2, "H's_rate_over_D's": 1.2}}}]}], "note_on_the_runs": "A run of rough relaxations has up to four, with the time of all and the steps of the longest.", "run_times": ["rough r²SCAN relaxations of a search, in our DFT code, 9 runs (182 atoms): 189 to 798 s each on 8 vCPUs (AMD EPYC).", "rough r²SCAN bands, with their saddles and descents, in our DFT code, 31 runs (182 atoms): 328 to 4,732 s each on 8 vCPUs (AMD EPYC).", "r²SCAN saddle search and single point, in our DFT code, 3 runs (182 atoms): 325 to 385 s each on 8 vCPUs (AMD EPYC).", "single points in HSE06, DD-PBE0, HISS, with the search for lower states, in our DFT code, 6 runs (182 atoms): 46 to 57 s each on one H200.", "HSE06 saddle search and single point, in our DFT code, 3 runs (182 atoms): 36 to 46 s each on one H200.", "r²SCAN relaxation and single point, in our DFT code, 3 runs (182 atoms): 303 to 374 s each on 8 vCPUs (AMD EPYC, Intel Xeon).", "HSE06 relaxation and single point, in our DFT code, 3 runs (182 atoms): 27 to 34 s each on one H200.", "the whole cell's rough r²SCAN force constants, by finite differences, in our DFT code, 4 runs (182 atoms): 206 to 239 s each on one H200."]}